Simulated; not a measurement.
{"film": "amorphous Ga₂O₃", "defect": "one added F", "series": "Added F atoms in amorphous Ga₂O₃, from site to site", "method": "Plane-wave PAW DFT in our DFT code, at the one k-point (¼, ¼, ¼) and at the film's own fixed lattice. r²SCAN found the structures, with the middle of a smooth cutoff at 330 eV in the searches and then at 540 eV. HSE06, DD-PBE0 and HISS are single points at those structures, at 510 eV. DD-PBE0 has 1/ε∞ = 0.307 of exact exchange, by the film's calculated ε∞, and HISS is a double range-separated hybrid. An even number of electrons was relaxed without spin, and then tested for a lower magnetic state in r²SCAN, but not in the hybrids. \"HSE06, relaxed\" is no single point, but has each structure converged again in HSE06. At each charge DFT relaxed starting structures about the site. Where a first round of those gave a form of the wanted sort, with an even number of electrons, a learned potential proposed more. The lowest form of that sort was taken, which needn't be the lowest in the cell. Where hops were searched, it then settled, step by step, into any lower minimum that it reaches with its charge kept, either over less than 0.2 eV or, if that minimum is no hop away, by a way no higher than its lowest hop. The film wasn't annealed about it. Only the ion F⁻ was searched, between the film's atoms or in the place of an O that it pushes out. The first starts lay within about 3.5 Å of the chosen O, and were followed wherever they relaxed to. A hop moves the defect by over 1.5 Å, or changes which anions are bonded to each other. It keeps its charge all the way, and in r²SCAN has a barrier back of at least 0.15 eV. Ways on which the charge leaves for a band weren't aimed at, and don't count. A move of under 2.5 Å counts only if the ion both loses a metal and gains one. Changing places with an O was hardly searched. A hop may only cross the void that it's in, and leaving that can take several times as much, so the lowest doesn't show how mobile it is. A hop's barrier is r²SCAN's highest saddle over the start, with no zero-point energy or correction for images. Where it has several, those within 0.1 eV of that one were tested too, and some lower ones, as where its prefactor is large. Its rate adds the waiting time over any of them that lengthens the wait by a quarter or more in some method. An untested one may still be the slowest. A rate is along that one way, and counts no time in any minimum but the start. A hop's end may fall further. A single hop may be undone, so these aren't the activation energies of diffusion. Climbing-image nudged elastic bands (NEBs) ran towards the likeliest neighbouring minima. A saddle was sought at each hump, and any that converged was relaxed down both sides, until saddles, or NEBs with no hump, joined the two ends, or a few rounds had run. The lowest hops found are given, with each sort of end in turn. Rates are from harmonic transition-state theory with quantum modes and no thermal expansion, times Skodje and Truhlar's tunnelling factor for a parabolic barrier. A prefactor is one saddle's rate divided by exp(−barrier/kT), so it includes the zero-point energy, which the barrier leaves out. Every method's rate has r²SCAN's prefactor, in which any other mode within 15 cm⁻¹ of zero counts as 15. The modes are the whole cell's, at the lower cutoff. Structures and charges are r²SCAN's. A way that was still unjoined after a few rounds of NEBs was dropped, unless those put it under every joined hop, in which case more were run. In, Ga and Zn count as bonded to O, F or N within 2.65, 2.35 and 2.5 Å, and to Cl within 0.35 more. Two anions are bonded within 2.1 Å, or 2.3 with Cl. A metal's count of O leaves out an added O₂. Its bond to O is broken or made if it passes that length by 0.15 Å on both sides.", "film's_making": "The film is modelled by 8 cubic, periodic and stoichiometric cells of 180 atoms, with no surface and no hydrogen of their own. A learned potential cooled each from a melt, at 10 K/ps from 1,900 to 700 K, at no pressure. r²SCAN relaxed the cells to zero pressure, though a cube keeps a shear stress of about 1 GPa, and aged them: it put a vacancy (neutral, and +2) or a proton at each O, or a hydride beside each metal atom, relaxed, undid that and relaxed again, and kept any form that was over 0.04 eV lower with no O–O or metal–metal bond. A wider search can still find lower ones. A sputtered or ALD film isn't made so, and its structure may differ.", "known_errors": "At 14 sites of seven such defects in two compositions, r²SCAN's search was repeated with about twice the starts and paths. Two, of F and Cl in an O's place, found lower starts and hadn't ended. Of the others' 14 lowest barriers, eight stayed within 0.05 eV, and six fell, by 3 to 23%, so a lower hop is often missed. Converged again in cells four times as large, in r²SCAN at the lower cutoff, 13 barriers moved by 0.06 eV (root mean square; 4% of their mean), and one of them by about 20%. Another, which moves 26 atoms, didn't converge there. At the same structures, 94 r²SCAN barriers, none of them O₂'s, differed in VASP by 0.05 eV (root mean square; 4% of their mean), and the oxide ion's by 9%. Against the RPA at the same structures, 131 barriers of F, Cl, N₂ and the oxide ion differed by 8% in r²SCAN, 4% in HSE06, 5% in DD-PBE0 and 14% in HISS (root mean squares, over their mean of 1.3 eV). These defects' prefactors weren't tested, and nor was the harmonic approximation.", "lab_check": "We know of no measured barrier or rate that is surely this defect's, so these values are unchecked.", "cell": {"atoms": "Ga72 O108", "side_Å": 12.96, "film's_density_g/cm³": 5.26}, "site": "cell 8, site 156, an O that was chosen at random, apart from its cell's others", "charges": [{"charge": "−1", "start": {"it_is": "a fluoride ion", "its_anions": [{"atom": "F", "its_metals_(and_how_many_O_each_has)": "Ga at 1.92 Å (4 O), Ga at 1.93 Å (4 O)", "Bader_charge_e": -0.78}]}, "search": "21 relaxations at neighbouring places, 24 NEBs and 8 saddles, some of which may be the same", "hops": [{"hop": "F moves to another place", "its_move_Å": 3.21, "its_metals": {"kept": "none", "lost": "Ga2", "gained": "Ga3"}, "saddles_on_the_way": 1, "film's_change": {"furthest_move": "F by 3.21 Å", "move_over_0.5_Å": "1 F, 2 O and 1 Ga", "bonds_broken": "4 Ga–O", "bonds_made": "3 Ga–O"}, "saddle": {"its_unstable_mode_moves_most": "F", "its_anions": [{"atom": "F", "its_metals_(and_how_many_O_each_has)": "Ga at 1.96 Å (4 O), Ga at 2.34 Å (4 O)", "Bader_charge_e": -0.8}], "atoms_within_3.5_Å_of_the_moving_F_xyz": "F 0.00 0.00 0.00; Ga 0.19 -0.06 1.95; Ga -2.12 -0.94 0.29; O -0.91 -1.64 1.53; O 0.00 1.83 1.75; O 0.02 1.40 -2.44; O -2.65 0.24 -1.00; O 1.15 -1.67 -2.05; Ga 1.09 -0.09 -2.83; Ga 0.00 -3.05 0.54; Ga -1.74 1.61 -2.00; O 1.73 -2.59 0.80; O -1.09 -2.87 -0.98; O 1.90 -0.41 2.67; Ga 1.49 2.73 1.22; O 2.53 0.93 -2.20", "imaginary_wavenumber_cm⁻¹": 112}, "end": {"it_is": "a fluoride ion", "its_anions": [{"atom": "F", "its_metals_(and_how_many_O_each_has)": "Ga at 1.97 Å (4 O), Ga at 2.17 Å (4 O), Ga at 2.28 Å (4 O)", "Bader_charge_e": -0.82}]}, "end_over_the_start_eV": {"r²SCAN": 0.05, "HSE06": -0.04, "DD-PBE0": -0.08, "HISS": -0.17, "HSE06, relaxed": -0.03}, "barrier_eV": {"r²SCAN": 0.92, "HSE06": 0.87, "DD-PBE0": 0.85, "HISS": 0.76, "HSE06, relaxed": 0.88}, "barrier's_range_across_methods": {"eV": 0.16, "percent_of_their_mean": 19}, "zero-point_change_eV": 0.0, "rates": {"100 °C": {"prefactor_THz": 54.0, "log10_of_the_rate_per_second": {"r²SCAN": 1.2, "HSE06": 2.0, "DD-PBE0": 2.2, "HISS": 3.4, "HSE06, relaxed": 1.9}, "range_in_decades": 2.2}, "250 °C": {"prefactor_THz": 69.0, "log10_of_the_rate_per_second": {"r²SCAN": 4.9, "HSE06": 5.4, "DD-PBE0": 5.6, "HISS": 6.5, "HSE06, relaxed": 5.4}, "range_in_decades": 1.5}, "400 °C": {"prefactor_THz": 77.0, "log10_of_the_rate_per_second": {"r²SCAN": 7.0, "HSE06": 7.4, "DD-PBE0": 7.5, "HISS": 8.2, "HSE06, relaxed": 7.3}, "range_in_decades": 1.2}}}, {"hop": "F moves to another place", "its_move_Å": 3.7, "its_metals": {"kept": "none", "lost": "Ga2", "gained": "Ga2"}, "saddles_on_the_way": 2, "film's_change": {"furthest_move": "F by 3.70 Å", "move_over_0.5_Å": "1 F, 3 O and 1 Ga", "bonds_broken": "4 Ga–O", "bonds_made": "2 Ga–O"}, "saddle": {"its_unstable_mode_moves_most": "F", "its_anions": [{"atom": "F", "its_metals_(and_how_many_O_each_has)": "Ga at 1.94 Å (4 O), Ga at 2.35 Å (4 O)", "Bader_charge_e": -0.82}], "atoms_within_3.5_Å_of_the_moving_F_xyz": "F 0.00 0.00 0.00; Ga -0.99 -0.38 1.62; Ga 1.72 0.18 -1.59; O 1.29 -1.65 -1.09; Ga -0.50 -1.42 -1.85; O -1.95 1.07 0.90; O 0.48 -1.59 2.06; O 0.79 1.42 2.23; Ga 1.14 2.41 0.73; O 1.73 1.93 -0.96; Ga 1.39 -2.38 0.57; O -2.15 -0.56 -1.77; O 0.45 -0.24 -2.88; Ga -2.97 0.83 -0.60; O -2.11 -1.95 1.34; O -0.45 3.32 0.46", "imaginary_wavenumber_cm⁻¹": 101}, "end": {"it_is": "a fluoride ion", "its_anions": [{"atom": "F", "its_metals_(and_how_many_O_each_has)": "Ga at 1.93 Å (4 O), Ga at 2.03 Å (4 O)", "Bader_charge_e": -0.81}]}, "end_over_the_start_eV": {"r²SCAN": 0.26, "HSE06": 0.19, "DD-PBE0": 0.13, "HISS": -0.01, "HSE06, relaxed": 0.19}, "barrier_eV": {"r²SCAN": 1.13, "HSE06": 1.05, "DD-PBE0": 1.0, "HISS": 0.87, "HSE06, relaxed": 1.05}, "barrier's_range_across_methods": {"eV": 0.26, "percent_of_their_mean": 25}, "zero-point_change_eV": 0.02, "rates": {"100 °C": {"prefactor_THz": 13.0, "log10_of_the_rate_per_second": {"r²SCAN": -2.1, "HSE06": -1.0, "DD-PBE0": -0.4, "HISS": 1.4, "HSE06, relaxed": -1.1}, "range_in_decades": 3.5}, "250 °C": {"prefactor_THz": 19.0, "log10_of_the_rate_per_second": {"r²SCAN": 2.4, "HSE06": 3.2, "DD-PBE0": 3.6, "HISS": 4.9, "HSE06, relaxed": 3.1}, "range_in_decades": 2.5}, "400 °C": {"prefactor_THz": 22.0, "log10_of_the_rate_per_second": {"r²SCAN": 4.9, "HSE06": 5.5, "DD-PBE0": 5.9, "HISS": 6.8, "HSE06, relaxed": 5.5}, "range_in_decades": 1.9}}}], "barriers_of_the_other_hops_that_were_found,_in_r²SCAN_at_the_lower_cutoff_eV": [1.49, 2.13, 2.35]}], "note_on_the_runs": "A run of rough relaxations has up to four, with the time of all and the steps of the longest.", "run_times": ["rough r²SCAN relaxations of a search, in our DFT code, 6 runs (181 atoms): 121 to 1,875 s each on 4 vCPUs (AMD EPYC, Intel Xeon).", "rough r²SCAN bands, with their saddles and descents, in our DFT code, 24 runs (181 atoms): 584 to 7,746 s each on 4 vCPUs (AMD EPYC, AMD EPYC 9755, Intel Xeon).", "r²SCAN saddle search and single point, in our DFT code, 2 runs (181 atoms): 828 to 941 s each on 8 vCPUs (Intel Xeon).", "single points in HSE06, DD-PBE0, HISS, with the search for lower states, in our DFT code, 4 runs (181 atoms): 38 to 42 s each on one H100.", "HSE06 saddle search and single point, in our DFT code, 2 runs (181 atoms): 30 to 31 s each on one H100.", "r²SCAN relaxation and single point, in our DFT code, 2 runs (181 atoms): 261 to 743 s each on 8 vCPUs (AMD EPYC 9755, Intel Xeon).", "HSE06 relaxation and single point, in our DFT code, 2 runs (181 atoms): 20 s each on one H100.", "the whole cell's rough r²SCAN force constants, by finite differences, in our DFT code, 4 runs (181 atoms): 231 to 266 s each on one H100.", "single points in r²SCAN, HSE06, DD-PBE0, HISS, with the search for lower states, in our DFT code, 2 runs (181 atoms): 40 to 54 s each on one H100."]}